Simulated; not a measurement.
{"series": "Wet etching of Si(OH)F₂–OSiH₃ by F⁻", "what_changes": "the number of explicit waters", "about": "These values are gathered from the members' own records, and the series may have further members that aren't given here. A pair of members is compared in the methods that have both. The methods disagree on it if two put it in opposite orders, each by more than any stated margin, and it's otherwise too close to tell if one is within that margin. Signs are counted likewise. A percentage is null where the mean size is within the margin. Agreement between methods doesn't show that they're right.", "quantities": [{"quantity": "the free-energy barrier at 25 °C, in kJ/mol, as the largest rise from the separate reactants, their complex or an intermediate", "methods_and_checks": ["Each cluster is a free molecule, whose name gives the bond that breaks after a dash, or as atoms 1 and 2 of its SMILES, and one step's rate isn't a film's etch rate. The functionals' values are def2-TZVPD single points by PySCF 2.15.1, in SMD water unless another continuum is named, on B3LYP-D4's structures, which a learned potential proposed, and with B3LYP-D4's vibrations. Any CCSD(T) is Psi4 1.11's DLPNO, with MP2's correction to the basis limit and ωB97M-V's solvation. The separate reactants are the cluster alone, and the etchant with its waters, each at 1 mol/L but for water, which is pure. Every method's barrier is along the path whose top is the lowest found by ωB97M-V, though it may start from a minimum beside that path, and every method's highest free energy is on that same path, which needn't be the lowest by the other methods. These calculations missed their check against measurements. ωB97M-V's barriers are 13 kJ/mol (17%) off on average for molecules in water, and order 49 of 53 clearly different pairs rightly, but its differences are about as far off as the measured ones are large. Against films' etch rates it's 27 kJ/mol (30%) off for Si, Ge and their compounds, and 44 (54%) too low for metals' oxides. It orders only 24 of 35 clear pairs of films rightly, and wrongly makes nitride faster than silica in dilute HF, and Ge slower than Si in H₂O₂.", {"for": ["no further water molecules", "1 further water molecule"], "about": "The continuum alone hydrates a small ion too weakly, so with few waters the separate reactants lie too high, by tens of kJ/mol where there are none, and the levels above them are too low. The barrier can still be much higher, with so little water to carry a proton or hydrate the group that leaves."}], "members": [{"member": "no further water molecules", "note": "Associative.", "ωB97M-V": 93.3, "PBE0-D3(BJ)": 88.0, "r²SCAN-D4": 85.4, "LC-ωPBE-D3(BJ)": 98.2, "CCSD(T)": 91.3, "ωB97M-V in C-PCM": 94.7}, {"member": "1 further water molecule", "note": "Associative.", "ωB97M-V": 80.8, "PBE0-D3(BJ)": 73.6, "r²SCAN-D4": 71.9, "LC-ωPBE-D3(BJ)": 84.4, "CCSD(T)": 78.9, "ωB97M-V in C-PCM": 79.4}, {"member": "2 further water molecules", "note": "Associative.", "ωB97M-V": 74.1, "PBE0-D3(BJ)": 72.0, "r²SCAN-D4": 61.6, "LC-ωPBE-D3(BJ)": 70.0, "CCSD(T)": 86.9, "ωB97M-V in C-PCM": 78.3}, {"member": "3 further water molecules", "note": "Associative.", "ωB97M-V": 69.1, "PBE0-D3(BJ)": 67.2, "r²SCAN-D4": 57.9, "LC-ωPBE-D3(BJ)": 65.4, "CCSD(T)": 81.4, "ωB97M-V in C-PCM": 69.2}, {"member": "4 further water molecules", "note": "Associative. Its record lists a doubt.", "ωB97M-V": 63.3, "PBE0-D3(BJ)": 62.7, "r²SCAN-D4": 53.2, "LC-ωPBE-D3(BJ)": 64.8, "CCSD(T)": 81.0, "ωB97M-V in C-PCM": 63.4}, {"member": "6 further water molecules", "note": "Associative.", "ωB97M-V": 52.5, "PBE0-D3(BJ)": 51.4, "r²SCAN-D4": 41.3, "LC-ωPBE-D3(BJ)": 54.1, "ωB97M-V in C-PCM": 56.4}], "agreement": {"margin": 4.0, "all methods": {"on_each_member's_sign": {"agree": 6, "disagree": 0}, "on_each_pair's_order": {"agree": 10, "disagree": 1, "too_close_to_tell": 4}}, "PBE0-D3(BJ) against ωB97M-V": {"on_each_member's_sign": {"agree": 6, "disagree": 0}, "on_each_pair's_order": {"agree": 14, "disagree": 0, "too_close_to_tell": 1}, "mean_difference": -3.03, "mean_absolute_difference_as_percent_of_the_mean_size": 4.2, "mean_absolute_difference_in_changes_between_members_as_percent_of_their_mean_size": 17.5}, "r²SCAN-D4 against ωB97M-V": {"on_each_member's_sign": {"agree": 6, "disagree": 0}, "on_each_pair's_order": {"agree": 14, "disagree": 0, "too_close_to_tell": 1}, "mean_difference": -10.3, "mean_absolute_difference_as_percent_of_the_mean_size": 14.3, "mean_absolute_difference_in_changes_between_members_as_percent_of_their_mean_size": 11.9}, "LC-ωPBE-D3(BJ) against ωB97M-V": {"on_each_member's_sign": {"agree": 6, "disagree": 0}, "on_each_pair's_order": {"agree": 14, "disagree": 0, "too_close_to_tell": 1}, "mean_difference": 0.633, "mean_absolute_difference_as_percent_of_the_mean_size": 4.5, "mean_absolute_difference_in_changes_between_members_as_percent_of_their_mean_size": 25.6}, "ωB97M-V in C-PCM against ωB97M-V": {"on_each_member's_sign": {"agree": 6, "disagree": 0}, "on_each_pair's_order": {"agree": 14, "disagree": 0, "too_close_to_tell": 1}, "mean_difference": 1.38, "mean_absolute_difference_as_percent_of_the_mean_size": 2.6, "mean_absolute_difference_in_changes_between_members_as_percent_of_their_mean_size": 15.6}, "CCSD(T) against ωB97M-V": {"on_each_member's_sign": {"agree": 5, "disagree": 0}, "on_each_pair's_order": {"agree": 6, "disagree": 1, "too_close_to_tell": 3}, "mean_difference": 7.78, "mean_absolute_difference_as_percent_of_the_mean_size": 12.3, "mean_absolute_difference_in_changes_between_members_as_percent_of_their_mean_size": 75.5}}}, {"quantity": "the path's highest free energy above the separate reactants at 25 °C, in kJ/mol", "methods_and_checks": ["Each cluster is a free molecule, whose name gives the bond that breaks after a dash, or as atoms 1 and 2 of its SMILES, and one step's rate isn't a film's etch rate. The functionals' values are def2-TZVPD single points by PySCF 2.15.1, in SMD water unless another continuum is named, on B3LYP-D4's structures, which a learned potential proposed, and with B3LYP-D4's vibrations. Any CCSD(T) is Psi4 1.11's DLPNO, with MP2's correction to the basis limit and ωB97M-V's solvation. The separate reactants are the cluster alone, and the etchant with its waters, each at 1 mol/L but for water, which is pure. Every method's barrier is along the path whose top is the lowest found by ωB97M-V, though it may start from a minimum beside that path, and every method's highest free energy is on that same path, which needn't be the lowest by the other methods. These calculations missed their check against measurements. ωB97M-V's barriers are 13 kJ/mol (17%) off on average for molecules in water, and order 49 of 53 clearly different pairs rightly, but its differences are about as far off as the measured ones are large. Against films' etch rates it's 27 kJ/mol (30%) off for Si, Ge and their compounds, and 44 (54%) too low for metals' oxides. It orders only 24 of 35 clear pairs of films rightly, and wrongly makes nitride faster than silica in dilute HF, and Ge slower than Si in H₂O₂.", {"for": ["no further water molecules", "1 further water molecule"], "about": "The continuum alone hydrates a small ion too weakly, so with few waters the separate reactants lie too high, by tens of kJ/mol where there are none, and the levels above them are too low. The barrier can still be much higher, with so little water to carry a proton or hydrate the group that leaves."}], "members": [{"member": "no further water molecules", "ωB97M-V": -3.1, "PBE0-D3(BJ)": -3.9, "r²SCAN-D4": -17.6, "LC-ωPBE-D3(BJ)": 9.4, "CCSD(T)": -6.1, "ωB97M-V in C-PCM": 0.9}, {"member": "1 further water molecule", "ωB97M-V": 24.3, "PBE0-D3(BJ)": 24.9, "r²SCAN-D4": 13.7, "LC-ωPBE-D3(BJ)": 35.9, "CCSD(T)": 22.5, "ωB97M-V in C-PCM": 24.0}, {"member": "2 further water molecules", "ωB97M-V": 43.7, "PBE0-D3(BJ)": 48.8, "r²SCAN-D4": 30.1, "LC-ωPBE-D3(BJ)": 47.8, "CCSD(T)": 58.1, "ωB97M-V in C-PCM": 45.5}, {"member": "3 further water molecules", "ωB97M-V": 53.4, "PBE0-D3(BJ)": 58.1, "r²SCAN-D4": 40.5, "LC-ωPBE-D3(BJ)": 58.4, "CCSD(T)": 69.7, "ωB97M-V in C-PCM": 48.1}, {"member": "4 further water molecules", "ωB97M-V": 60.5, "PBE0-D3(BJ)": 62.7, "r²SCAN-D4": 46.0, "LC-ωPBE-D3(BJ)": 64.8, "CCSD(T)": 81.0, "ωB97M-V in C-PCM": 54.7}, {"member": "6 further water molecules", "ωB97M-V": 52.5, "PBE0-D3(BJ)": 51.4, "r²SCAN-D4": 36.8, "LC-ωPBE-D3(BJ)": 54.1, "ωB97M-V in C-PCM": 45.2}], "agreement": {"margin": 4.0, "all methods": {"on_each_member's_sign": {"agree": 5, "disagree": 1}, "on_each_pair's_order": {"agree": 12, "disagree": 0, "too_close_to_tell": 3}}, "PBE0-D3(BJ) against ωB97M-V": {"on_each_member's_sign": {"agree": 5, "disagree": 0, "too_close_to_tell": 1}, "on_each_pair's_order": {"agree": 13, "disagree": 0, "too_close_to_tell": 2}, "mean_difference": 1.78, "mean_absolute_difference_as_percent_of_the_mean_size": 6.1, "mean_absolute_difference_in_changes_between_members_as_percent_of_their_mean_size": 11.9}, "r²SCAN-D4 against ωB97M-V": {"on_each_member's_sign": {"agree": 5, "disagree": 0, "too_close_to_tell": 1}, "on_each_pair's_order": {"agree": 14, "disagree": 0, "too_close_to_tell": 1}, "mean_difference": -13.6, "mean_absolute_difference_as_percent_of_the_mean_size": 34.4, "mean_absolute_difference_in_changes_between_members_as_percent_of_their_mean_size": 7.5}, "LC-ωPBE-D3(BJ) against ωB97M-V": {"on_each_member's_sign": {"agree": 5, "disagree": 0, "too_close_to_tell": 1}, "on_each_pair's_order": {"agree": 14, "disagree": 0, "too_close_to_tell": 1}, "mean_difference": 6.52, "mean_absolute_difference_as_percent_of_the_mean_size": 16.5, "mean_absolute_difference_in_changes_between_members_as_percent_of_their_mean_size": 18.8}, "ωB97M-V in C-PCM against ωB97M-V": {"on_each_member's_sign": {"agree": 5, "disagree": 0, "too_close_to_tell": 1}, "on_each_pair's_order": {"agree": 12, "disagree": 0, "too_close_to_tell": 3}, "mean_difference": -2.15, "mean_absolute_difference_as_percent_of_the_mean_size": 10.3, "mean_absolute_difference_in_changes_between_members_as_percent_of_their_mean_size": 20.4}, "CCSD(T) against ωB97M-V": {"on_each_member's_sign": {"agree": 4, "disagree": 0, "too_close_to_tell": 1}, "on_each_pair's_order": {"agree": 10, "disagree": 0}, "mean_difference": 9.28, "mean_absolute_difference_as_percent_of_the_mean_size": 30.3, "mean_absolute_difference_in_changes_between_members_as_percent_of_their_mean_size": 41.7}}}]}